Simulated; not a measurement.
{"formula": "Bi2HgF12", "space_group": "P-1", "property": "Bader charges", "method": {"name": "r²SCAN+rVV10, with Bader's analysis of the density", "program": "our DFT code", "known_error": "In our tests on over 100 crystals, our DFT code's and VASP's mean charges of an element differed by 0.01 e in the median, and by about 0.3 e at most, in perchlorates, where our DFT code's match a calculation with all the electrons."}, "notes": ["Sites are numbered by element in the order of the structure's list, and are given only where an element's atoms differ by 0.05 e or more.", "A Bader charge is not an oxidation state: in a salt it's usually smaller, and in an alloy it also counts how the atoms share the space.", "Our own script averages the atoms' charges, and gives any maximum of the density on a bond between two like atoms of a non-metal or metalloid to those atoms.", "The values leave out spin–orbit coupling.", "The remaining notes are on the crystal's structure and ground state.", "The gap of a halide in r²SCAN+rVV10 is typically 25 to 35% too narrow, by our tests.", "With spin–orbit coupling a gap in r²SCAN+rVV10 is usually too narrow, so it needn't be nearer the real one than the gap without."], "values": {"mean_charges_e": {"Bi": 3.0, "Hg": 1.45, "F": -0.62}, "charges_of_unlike_sites_e": {"F1": -0.6, "F2": -0.6, "F3": -0.65, "F4": -0.64, "F5": -0.58, "F6": -0.64}, "mean_basin_volumes_Å3": {"Bi": 11.7, "Hg": 17.7, "F": 14.7}}, "structure": {"cell": {"a": 5.04, "b": 5.603, "c": 8.808, "alpha": 102.97, "beta": 92.12, "gamma": 114.78}, "sites": [["Bi", "2i", 0.236, 0.4717, 0.7168], ["Hg", "1a", 0, 0, 0], ["F", "2i", 0.1856, 0.7322, 0.6139], ["F", "2i", 0.1853, 0.7627, 0.2815], ["F", "2i", 0.2284, 0.7207, 0.927], ["F", "2i", 0.3158, 0.2591, 0.8612], ["F", "2i", 0.3047, 0.243, 0.5332], ["F", "2i", 0.3182, 0.2913, 0.2248]], "relaxed_in": "r²SCAN+rVV10", "starting_structure": "a guess, made by putting other elements into another crystal's structure, and relaxing or resizing it with learned potentials"}, "ground_state": {"method": "r²SCAN+rVV10", "program": "our DFT code", "energy_above_hull_meV_per_atom": 0, "magnetic_order": "none"}, "run_times": {"this_property": ["Our DFT code, r²SCAN+rVV10 single point with Bader charges (15 atoms, 216 k-points): 12 s on 16 vCPUs (Intel Xeon)."]}}